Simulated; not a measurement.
{"property": "nucleation of a metal on a surface: a small cluster, flat against heaped", "metal": "Zn", "atoms": 3, "substrate": "bare monoclinic HfO₂(-111)", "series": ["Zn clusters on bare monoclinic HfO₂(-111), by the number of atoms", "Clusters of 3 atoms on bare monoclinic HfO₂(-111), by the metal", "Clusters of 3 Zn atoms, by the substrate"], "slab": "The slab was cut from the bulk crystal, with 3 trilayers, of which the lowest is held. Its back is bare and relaxed. Its cell has 108 atoms.", "method": "Plane-wave PAW DFT, with a dipole correction, a 2×2 k-mesh and 0.03 eV of Gaussian smearing, from which the energies are extrapolated to none. r²SCAN+rVV10 (cutoff 570 eV) chose the structures. PBEsol (510 eV) and rev-vdW-DF2 (510 eV) relaxed those again wherever they give a value, with no wider search. All are on r²SCAN+rVV10's lattice. In the DFT code each final energy had a search for lower electronic states with collinear spins, which doesn't try every magnetic order. There is no spin–orbit, zero-point or thermal term, and no vibrations were calculated. The free atom is in each method's lowest state, which needn't be the real atom's.", "search": "The learned potentials PET-MAD-S v1.6.0 and PET-OMat-S v1.0.0 (with D3) and a third one relaxed 370 random, grown and altered starts, and any that split or came within 4.3 Å of its periodic image was dropped. r²SCAN+rVV10 at 450 eV on a 1×1 k-mesh shifted off Γ began to relax 19 of their low structures, and went on with 7, of which 3 had the full settings. A potential also chose some of the relaxations' steps, but every structure here ends on DFT's own forces (at most 0.06 eV/Å, or 0.08 in the other relaxed methods).", "definitions": "A cluster is heaped if an atom sits on top of others, or stands over 1.2 Å above one and clearly further from the slab, so an upright one counts. Any other is called flat, and can be tilted, puckered or even three-dimensional. Either may be a saddle. One under which a bond of the slab has parted counts apart, as reacted. Reactions, alloying and defects weren't searched for. But for their difference, the energies are of the lower of flat and heaped, and a positive binding is a gain.", "known_errors": "This method missed our own marks against measurements. In r²SCAN+rVV10, dimers' binding on metals had a median error of 47% (0.09 eV; always guessing the measured median gives 34%), too strong in 6 of 14, with the right sign in 10 of 11 changes over 0.1 eV. Lone atoms' binding, nearly all on metals, had a median error of 26% (0.53 eV; always guessing the measured median gives 15%), too strong in 21 of 26, with the right sign in 48 of 62 changes over 0.1 eV. Whether the flat cluster of six is the lower gave the observed wetting in 50 of 59 pairs, and wrongly said 'wets' in 9 and 'does not wet' in 0, while guessing that metals alone are wetted gets 50. No nitride, silica or passivated face was among these. A search of twice the effort from another seed, on 25 random pairs of this sort, ended over 0.1 eV lower for 8 of 129 structures and as much higher for 1 (by at most 1.2 eV, or 11% of that one's binding against free atoms). It found 6 forms that the first hadn't, and missed 3. With a denser mesh (and a metal one layer thicker) or a wider sheet, the binding per atom of 12 clusters of four against free atoms moved by at most 0.09 eV (2%). Heaped less flat moved by at most 0.11 eV (10% of its mean size), but for one case whose new search missed the lowest heap, by 2.0 eV.", "doubts": ["Some of these results are doubtful; see the notes after them."], "energies_eV": {"heaped less flat, for the whole cluster (positive if flat is lower)": {"r²SCAN+rVV10": 0.7, "PBEsol": 0.52, "rev-vdW-DF2": 0.24}, "binding per atom, against lone adatoms": {"r²SCAN+rVV10": 0.24, "PBEsol": 0.26, "rev-vdW-DF2": 0.11}, "binding of the last atom, against a lone adatom": {"r²SCAN+rVV10": 0.6, "PBEsol": 0.59, "rev-vdW-DF2": 0.27}, "energy per atom over the bulk metal": {"r²SCAN+rVV10": 0.91, "PBEsol": 0.95, "rev-vdW-DF2": 0.74}, "binding per atom, against free atoms": {"r²SCAN+rVV10": 0.78, "PBEsol": 0.64, "rev-vdW-DF2": 0.37}}, "agreement_on_the_sign": {"heaped less flat, for the whole cluster (positive if flat is lower)": "all 3 methods agree", "binding per atom, against lone adatoms": "all 3 methods agree"}, "structures_in_r²SCAN+rVV10": {"surface_cell_ang": [[11.87, 0.0], [-4.94, 11.03]], "flat": {"shape": "planar", "raised_atoms": 0, "distances_between_neighbours_ang": [2.42, 2.51], "each_atom's_nearest_in_the_slab_ang": ["O 2.03", "O 2.44", "O 1.95"], "heights_over_the_clean_slab's_highest_atom_but_H_ang": [1.39, 1.21, 0.95], "largest_move_of_a_slab_atom_but_H_ang": 0.49, "bader_charge_e": 0.33, "atoms'_Hirshfeld_moments_muB": [0.0, 0.0, 0.0], "moment_of_the_cell_muB": 0.0, "highest_filled_and_lowest_empty_level_on_the_mesh_from_the_vacuum_eV": [-4.46, -2.69], "binding_within_the_cluster_lifted_off_and_frozen_eV": 0.06, "binding_of_that_frozen_cluster_to_the_slab_eV": 2.28, "distance_to_its_periodic_image_ang": 8.1, "atoms_from_its_middle_ang": ["Zn 2.06 0.23 0.21", "Zn -0.27 0.87 0.03", "Zn -1.79 -1.10 -0.24"], "nearest_slab_atoms_ang": ["O -3.08 -2.27 -1.13", "O 3.11 1.31 -1.14", "O 0.61 0.27 -2.16", "Hf -1.45 0.78 -2.56", "O -3.42 0.20 -2.18", "O -1.11 -1.28 -3.11", "O -0.24 -3.30 -1.63", "O 3.04 -1.16 -2.33", "Hf 1.52 2.29 -2.07", "Hf -2.02 -3.21 -2.70", "Hf 1.00 -1.75 -2.33"]}, "heaped": {"shape": "planar", "raised_atoms": 1, "distances_between_neighbours_ang": [2.56, 2.7, 2.73], "each_atom's_nearest_in_the_slab_ang": ["Hf 3.00, O 3.03, O 3.21", "O 2.01", "O 4.37"], "heights_over_the_clean_slab's_highest_atom_but_H_ang": [1.85, 1.06, 3.62], "largest_move_of_a_slab_atom_but_H_ang": 0.18, "bader_charge_e": 0.15, "atoms'_Hirshfeld_moments_muB": [0.0, 0.0, 0.0], "moment_of_the_cell_muB": 0.0, "highest_filled_and_lowest_empty_level_on_the_mesh_from_the_vacuum_eV": [-4.92, -2.81], "binding_within_the_cluster_lifted_off_and_frozen_eV": 0.45, "binding_of_that_frozen_cluster_to_the_slab_eV": 1.19, "distance_to_its_periodic_image_ang": 9.3, "atoms_from_its_middle_ang": ["Zn 1.45 -0.29 -0.33", "Zn -1.14 0.01 -1.12", "Zn -0.31 0.27 1.44"], "nearest_slab_atoms_ang": ["O -2.26 -1.30 -2.14", "O -2.59 1.15 -3.28", "Hf 1.84 -0.73 -3.27", "O 1.36 1.37 -2.86", "Hf -0.61 1.73 -3.57", "O -0.20 -0.29 -4.09", "O 0.61 -2.33 -2.65", "Hf -1.18 -2.22 -3.67"]}}, "lone_adatom": {"binding_against_the_free_atom_eV": {"r²SCAN+rVV10": 0.54, "PBEsol": 0.37, "rev-vdW-DF2": 0.26}, "in_r²SCAN+rVV10": {"each_atom's_nearest_in_the_slab_ang": ["O 2.11"], "heights_over_the_clean_slab's_highest_atom_but_H_ang": [1.07], "largest_move_of_a_slab_atom_but_H_ang": 0.25, "bader_charge_e": 0.1, "atoms'_Hirshfeld_moments_muB": [0.0], "moment_of_the_cell_muB": 0.0, "highest_filled_and_lowest_empty_level_on_the_mesh_from_the_vacuum_eV": [-5.26, -2.43]}}, "free_atom's_unpaired_electrons": {"r²SCAN+rVV10": 0.0, "PBEsol": 0.0, "rev-vdW-DF2": 0.0, "HSE06+D3(BJ)": 0.0}, "bulk_metal_cohesive_energy_eV": {"r²SCAN+rVV10": 1.69, "PBEsol": 1.58, "rev-vdW-DF2": 1.1}, "clean_slab_in_r²SCAN+rVV10": {"band_edges_from_the_vacuum_on_a_2x2_mesh_through_Gamma_eV": [-6.84, -2.35]}, "other_runs": "Those of the lone adatom, the clean slab and the other references are in this pair's record of two atoms, and each smaller cluster's in its own.", "notes_on_the_results": {"doubts": ["The program questioned the state or energy of the heaped cluster of 2 in HSE06+D3(BJ) (dispersion_reference_change)."]}, "run_times": ["relaxations with a learned potential, and not DFT, 4 runs (111 atoms): 1 to 18 s each on one shared H100.", "search for a cluster's structures on the learned potential PET-MAD-S v1.6.0 (111 atoms): 1,040 s on 8 vCPUs (AMD EPYC).", "search for a cluster's structures on the learned potential PET-OMat-S v1.0.0 (111 atoms): 501 s on 8 vCPUs (AMD EPYC).", "r²SCAN+rVV10 points of a first look at a cluster, in the DFT code, 6 runs (111 atoms): 167 to 609 s each on 8 vCPUs (AMD EPYC, AMD EPYC 9755, Intel Xeon).", "r²SCAN+rVV10 points of a first look at a cluster (first steps chosen on PET-MAD-S v1.6.0, corrected to them), in the DFT code, 6 runs (111 atoms): 366 to 906 s each on 8 vCPUs (AMD EPYC 9755, Intel Xeon).", "r²SCAN+rVV10 points of a first look at a cluster (first steps chosen on PET-OMat-S v1.0.0, corrected to them), in the DFT code, 7 runs (111 atoms): 353 to 715 s each on 8 vCPUs (AMD EPYC 9755, Intel Xeon).", "r²SCAN+rVV10 points that relax a cluster, in the DFT code, 3 runs (111 atoms): 461 to 712 s each on 8 vCPUs (AMD EPYC 9755, Intel Xeon).", "r²SCAN+rVV10 points that relax a cluster (first steps chosen on PET-OMat-S v1.0.0, corrected to them), in the DFT code, 2 runs (111 atoms): 1,217 to 1,325 s each on 8 vCPUs (AMD EPYC, Intel Xeon).", "r²SCAN+rVV10 points that relax a cluster (first steps chosen on PET-MAD-S v1.6.0, corrected to them), in the DFT code, 2 runs (111 atoms): 1,028 to 1,240 s each on 8 vCPUs (AMD EPYC 9755, Intel Xeon).", "r²SCAN+rVV10 points that relax a cluster, with the search for lower states, in the DFT code, 3 runs (111 atoms): 736 to 1,139 s each on 16 vCPUs (AMD EPYC, Intel Xeon).", "PBEsol points that relax a cluster, with the search for lower states, in the DFT code, 2 runs (111 atoms): 203 to 398 s each on 16 vCPUs (AMD EPYC, Intel Xeon).", "rev-vdW-DF2 points that relax a cluster, with the search for lower states, in the DFT code, 2 runs (111 atoms): 657 to 809 s each on 16 vCPUs (AMD EPYC 9755, Intel Xeon).", "r²SCAN+rVV10 single points of a cluster lifted off its slab, with the search for lower states, in the DFT code, 2 runs (3 atoms): 36 to 61 s each on 8 vCPUs (AMD EPYC, Intel Xeon)."]}